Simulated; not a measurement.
{"formula": "Hf5TaRu6", "space_group": "Immm", "property": "orbital make-up of the electronic states", "method": {"name": "r²SCAN, with Löwdin's projections of the states", "program": "our DFT code", "known_error": "In our tests on 61 crystals, our DFT code and VASP agreed within 0.05 eV on a centre and 1 point on a share nine times in ten, but another choice of orbitals often changes a share by 10 to 60% of itself, and typically moves a centre by 0.1 eV, or by 0.3 for an early metal's d and 0.7 for a metal's p."}, "notes": ["Our DFT code projects the states on free atoms' orbitals, made orthogonal by Löwdin's method, and our own script averages over energy, so counts and shares are approximate.", "A shell's centre is the mean energy of the middle 80% of its filled states, over all its element's atoms, and its marks are the means around their 10% and 90% points. Its count includes its share of the bonds, so a formally empty shell has one too.", "Energies are from the Fermi level, and states are counted down to −12 eV, or −17 for Hf 5d and Ta 5d. A shell may have gaps between its marks, so its centre is a mean and needn't be a level. Weight in a distant band can pull a mark far out, and the centre too.", "Densities of states are of both spins, and are converged to about 5%, except beside narrow peaks and in dips. Those at the Fermi level are averaged over about 0.1 eV, so beside a steep edge they take in its tail.", "The rest of the states lies in shells that aren't named, such as most elements' outer s, or in no orbital, as between the atoms. Most metals' empty p shells aren't projected on, so their neighbours' counts and shares take in part of that weight.", "These states are calculated without spin–orbit coupling, which would split Hf 5d and Ta 5d."], "values": {"filled_shells": {"Hf 5d": {"electrons_per_atom": 2.9, "centre_eV": -3.41, "lower_mark_eV": -5.2, "upper_mark_eV": -1.4}, "Ta 5d": {"electrons_per_atom": 3.7, "centre_eV": -3.58, "lower_mark_eV": -5.2, "upper_mark_eV": -1.3}, "Ru 4d": {"electrons_per_atom": 7.3, "centre_eV": -3.28, "lower_mark_eV": -4.9, "upper_mark_eV": -1.9}}, "states_at_the_fermi_level_per_eV_per_atom": 0.35, "mean_states_per_eV_per_atom_in_ranges_from_the_fermi_level": {"−1.5 to 0 eV": 0.24, "−0.3 to 0 eV": 0.25, "0 to 0.3 eV": 0.47, "0 to 1.5 eV": 1.09}, "shares_at_the_fermi_level_percent": {"Ru 4d": 55, "Hf 5d": 26, "Ta 5d": 10, "the rest": 9}, "states_at_the_fermi_level_per_eV_per_atom_of_its_element": {"Hf 5d": 0.22, "Ta 5d": 0.41, "Ru 4d": 0.38}}, "structure": {"cell": {"a": 4.548, "b": 6.431, "c": 13.642}, "sites": [["Hf", "2a", 0, 0, 0], ["Hf", "4i", 0, 0, 0.334], ["Hf", "4j", 0.5, 0, 0.1669], ["Ta", "2d", 0.5, 0, 0.5], ["Ru", "4h", 0, 0.2456, 0.5], ["Ru", "8l", 0, 0.2523, 0.1647]], "relaxed_in": "r²SCAN", "starting_structure": "a guess, made by putting other elements into another crystal's structure, and relaxing or resizing it with learned potentials"}, "ground_state": {"method": "r²SCAN", "program": "our DFT code", "energy_above_hull_meV_per_atom": 12, "magnetic_order": "none"}, "notes_on_the_results": {"notes": ["Within 1.5 eV of the Fermi level the density of states, per eV and atom and averaged over about 0.1 eV, is highest (1.37) at +1.35 eV. Within 1.5 eV of the Fermi level it is lowest (0.12) at −0.40 eV."]}, "run_times": {"this_property": ["Our DFT code, r²SCAN single point with density of states (12 atoms, 8×8×8 k-mesh, 15×15×15 k-mesh for the density of states): 2.1 min on 16 vCPUs (Intel Xeon)."]}}